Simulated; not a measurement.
{"series": "Reactions of RhCl3 in the gas: exchange at Rh–Cl", "what_changes": "the other molecule", "about": "These values are gathered from the members' own records, and the series may have further members that aren't given here. A pair of members is compared in the methods that have both. The methods disagree on it if two put it in opposite orders, each by more than any stated margin, and it's otherwise too close to tell if one is within that margin. Signs are counted likewise. A percentage is null where the mean size is within the margin. Agreement between methods doesn't show that they're right.", "quantities": [{"quantity": "the reaction's enthalpy at 298 K, in kJ/mol", "methods_and_checks": ["Single points in def2-TZVPD in PySCF, on ωB97X-D3(BJ) structures (or in a few cases ωB97X-V's) that the learned potential OrbMol-v2 proposed, with harmonic thermal terms. Each is one reaction of free molecules in the gas, which was listed by rule, and the pair may react faster in another way. Against measurements on small molecules, ωB97M-V missed three of our five marks. Its reaction enthalpies are off by 7 kJ/mol on average (8%) in 27 cases with no transition metal, which passed, and by 20 (24%) in 14 with one, which missed. Its 16 rates of abstraction are off threefold on average, which passed. Its 12 other rates are off twentyfold, and their changes between like cases by 106%, which missed. The worst are its only two of transition metals: Ti(NMe2)4 with NH3 is ten million times too slow, for no known reason, and Fe(CO)4 with H2, which changes spin, 20,000 times too fast. Its 20 activation energies are off by 7 kJ/mol (42%), which missed. In that order CCSD(T), which lacks that Ti case, is off by 6%, 16%, elevenfold, eightfold and 21%. Four more cases have no calculated rate. Nearly all the rates are of silanes and germanes, and none is of Mo, W, Ru, Rh or Ir, nor of an exchange between centres, a silylation, an addition to an oxo or a transfer of O."], "members": [{"member": "RhCl3 + (CH3)2NNH2 → Rh(CH3N(CH3)NH)Cl2 + HCl", "note": "Its own record has doubts.", "ωB97M-V": -110.2, "PW6B95-D3(BJ)": -107.8, "PBE0-D3(BJ)": -108.7, "r²SCAN-D4": -111.1}, {"member": "RhCl3 + (CH3)3CNH2 → Rh((CH3)3CNH)Cl2 + HCl (Rh((CH3)3CNH)Cl2 as a triplet)", "note": "Its own record has doubts.", "ωB97M-V": -24.1, "PW6B95-D3(BJ)": -24.9, "PBE0-D3(BJ)": -33.4, "r²SCAN-D4": -38.8}, {"member": "RhCl3 + Al(C2H5)3 → Rh(C2H5)Cl2 + Al(C2H5)2Cl", "note": "Its own record has doubts.", "ωB97M-V": -204.0, "PW6B95-D3(BJ)": -202.2, "PBE0-D3(BJ)": -200.8, "r²SCAN-D4": -199.8}, {"member": "RhCl3 + Al(CH3)3 → Rh(CH3)Cl2 + Al(CH3)2Cl (Rh(CH3)Cl2 as a triplet)", "note": "Its own record has doubts.", "ωB97M-V": -163.6, "PW6B95-D3(BJ)": -162.1, "PBE0-D3(BJ)": -168.7, "r²SCAN-D4": -172.7}, {"member": "RhCl3 + Al(N(CH3)2)3 → Rh(N(CH3)2)Cl2 + Al(N(CH3)2)2Cl (Rh(N(CH3)2)Cl2 as a triplet)", "note": "Its own record has doubts.", "ωB97M-V": -126.2, "PW6B95-D3(BJ)": -126.9, "PBE0-D3(BJ)": -137.8, "r²SCAN-D4": -146.1}, {"member": "RhCl3 + AlH(CH3)2 → RhHCl2 + Al(CH3)2Cl (RhHCl2 as a triplet)", "note": "Its own record has doubts.", "ωB97M-V": -195.6, "PW6B95-D3(BJ)": -188.7, "PBE0-D3(BJ)": -197.9, "r²SCAN-D4": -198.1}, {"member": "RhCl3 + AlH3 → RhHCl2 + AlH2Cl (RhHCl2 as a triplet)", "note": "Its own record has doubts.", "ωB97M-V": -186.2, "PW6B95-D3(BJ)": -179.7, "PBE0-D3(BJ)": -188.4, "r²SCAN-D4": -189.0}, {"member": "RhCl3 + AlI3 → RhCl2I + AlClI2 (RhCl2I as a triplet)", "note": "Its own record has doubts.", "ωB97M-V": -61.2, "PW6B95-D3(BJ)": -74.7, "PBE0-D3(BJ)": -78.5, "r²SCAN-D4": -90.4}, {"member": "RhCl3 + BBr3 → RhBrCl2 + BBr2Cl", "note": "Its own record has doubts.", "ωB97M-V": -36.1, "PW6B95-D3(BJ)": -37.4, "PBE0-D3(BJ)": -36.2, "r²SCAN-D4": -35.0}, {"member": "RhCl3 + BH3 → RhHCl2 + BH2Cl (RhHCl2 as a triplet)", "note": "Its own record has doubts.", "ωB97M-V": -122.0, "PW6B95-D3(BJ)": -118.0, "PBE0-D3(BJ)": -128.1, "r²SCAN-D4": -125.0}, {"member": "RhCl3 + CH3C(O)OH → Rh(CH3C(O)O)Cl2 + HCl (Rh(CH3C(O)O)Cl2 as a triplet)", "note": "Its own record has doubts.", "ωB97M-V": -26.5, "PW6B95-D3(BJ)": -29.3, "PBE0-D3(BJ)": -34.8, "r²SCAN-D4": -59.9}, {"member": "RhCl3 + CH3CH(CH3)OH → Rh(CH3CH(CH3)O)Cl2 + HCl", "note": "Its own record has doubts.", "ωB97M-V": 8.5, "PW6B95-D3(BJ)": 6.5, "PBE0-D3(BJ)": 4.3, "r²SCAN-D4": -10.6}, {"member": "RhCl3 + CH3CH2OH → Rh(CH3CH2O)Cl2 + HCl", "note": "Its own record has doubts.", "ωB97M-V": 12.2, "PW6B95-D3(BJ)": 11.5, "PBE0-D3(BJ)": 8.6, "r²SCAN-D4": -5.7}, {"member": "RhCl3 + CH3OH → Rh(CH3O)Cl2 + HCl", "note": "Its own record has doubts.", "ωB97M-V": 16.9, "PW6B95-D3(BJ)": 17.0, "PBE0-D3(BJ)": 14.0, "r²SCAN-D4": -0.3}, {"member": "RhCl3 + CH3SH → Rh(CH3S)Cl2 + HCl (Rh(CH3S)Cl2 as a triplet)", "note": "Its own record has doubts.", "ωB97M-V": -74.9, "PW6B95-D3(BJ)": -83.1, "PBE0-D3(BJ)": -92.5, "r²SCAN-D4": -99.7}, {"member": "RhCl3 + Ga(CH3)3 → Rh(CH3)Cl2 + Ga(CH3)2Cl (Rh(CH3)Cl2 as a triplet)", "note": "Its own record has doubts.", "ωB97M-V": -141.0, "PW6B95-D3(BJ)": -141.4, "PBE0-D3(BJ)": -147.8, "r²SCAN-D4": -151.3}, {"member": "RhCl3 + GeH4 → RhHCl2 + GeH3Cl (RhHCl2 as a triplet)", "note": "Its own record has doubts.", "ωB97M-V": -88.7, "PW6B95-D3(BJ)": -82.8, "PBE0-D3(BJ)": -91.6, "r²SCAN-D4": -87.0}, {"member": "RhCl3 + H2O2 → Rh(OOH)Cl2 + HCl", "note": "Its own record has doubts.", "ωB97M-V": -9.5, "PW6B95-D3(BJ)": -5.7, "PBE0-D3(BJ)": -3.6, "r²SCAN-D4": -18.7}, {"member": "RhCl3 + HBr → RhBrCl2 + HCl", "note": "Its own record has doubts.", "ωB97M-V": -24.0, "PW6B95-D3(BJ)": -26.3, "PBE0-D3(BJ)": -25.9, "r²SCAN-D4": -23.3}, {"member": "RhCl3 + HCOOH → Rh(HCOO)Cl2 + HCl (Rh(HCOO)Cl2 as a triplet)", "note": "Its own record has doubts.", "ωB97M-V": -13.2, "PW6B95-D3(BJ)": -16.0, "PBE0-D3(BJ)": -20.8, "r²SCAN-D4": -45.9}, {"member": "RhCl3 + HI → RhCl2I + HCl (RhCl2I as a triplet)", "note": "Its own record has doubts.", "ωB97M-V": -49.1, "PW6B95-D3(BJ)": -66.8, "PBE0-D3(BJ)": -72.9, "r²SCAN-D4": -78.6}, {"member": "RhCl3 + HN(CH3)2 → Rh(N(CH3)2)Cl2 + HCl (Rh(N(CH3)2)Cl2 as a triplet)", "note": "Its own record has doubts.", "ωB97M-V": -45.6, "PW6B95-D3(BJ)": -44.8, "PBE0-D3(BJ)": -54.1, "r²SCAN-D4": -63.5}, {"member": "RhCl3 + In(CH3)3 → Rh(CH3)Cl2 + In(CH3)2Cl (Rh(CH3)Cl2 as a triplet)", "note": "Its own record has doubts.", "ωB97M-V": -152.6, "PW6B95-D3(BJ)": -153.9, "PBE0-D3(BJ)": -160.3, "r²SCAN-D4": -165.6}, {"member": "RhCl3 + N2H4 → Rh(NH2NH)Cl2 + HCl", "note": "Its own record has doubts.", "ωB97M-V": -101.3, "PW6B95-D3(BJ)": -98.2, "PBE0-D3(BJ)": -99.4, "r²SCAN-D4": -101.1}, {"member": "RhCl3 + PH3 → Rh(PH2)Cl2 + HCl (Rh(PH2)Cl2 as a triplet)", "note": "Its own record has doubts.", "ωB97M-V": -70.7, "PW6B95-D3(BJ)": -73.2, "PBE0-D3(BJ)": -86.4, "r²SCAN-D4": -85.8}, {"member": "RhCl3 + Si(CH3)3(N(CH3)2) → Rh(N(CH3)2)Cl2 + SiCl(CH3)3 (Rh(N(CH3)2)Cl2 as a triplet)", "note": "Its own record has doubts.", "ωB97M-V": -100.7, "PW6B95-D3(BJ)": -103.8, "PBE0-D3(BJ)": -113.1, "r²SCAN-D4": -122.5}, {"member": "RhCl3 + Si2Cl6 → Rh(SiCl3)Cl2 + SiCl4", "note": "Its own record has doubts.", "ωB97M-V": -185.1, "PW6B95-D3(BJ)": -172.0, "PBE0-D3(BJ)": -166.9, "r²SCAN-D4": -165.1}, {"member": "RhCl3 + Si2H6 → Rh(SiH3)Cl2 + SiH3Cl (Rh(SiH3)Cl2 as a triplet)", "note": "Its own record has doubts.", "ωB97M-V": -189.8, "PW6B95-D3(BJ)": -178.0, "PBE0-D3(BJ)": -177.8, "r²SCAN-D4": -174.2}, {"member": "RhCl3 + Si2H6 → RhHCl2 + SiH3SiH2Cl (RhHCl2 as a triplet)", "note": "Its own record has doubts.", "ωB97M-V": -108.9, "PW6B95-D3(BJ)": -101.6, "PBE0-D3(BJ)": -111.0, "r²SCAN-D4": -107.5}, {"member": "RhCl3 + SiF4 → RhCl2F + SiClF3 (RhCl2F as a triplet)", "note": "Its own record has doubts.", "ωB97M-V": 114.5, "PW6B95-D3(BJ)": 111.8, "PBE0-D3(BJ)": 101.2, "r²SCAN-D4": 89.7}, {"member": "RhCl3 + SiH(CH3)3 → RhHCl2 + SiCl(CH3)3 (RhHCl2 as a triplet)", "note": "Its own record has doubts.", "ωB97M-V": -139.0, "PW6B95-D3(BJ)": -129.8, "PBE0-D3(BJ)": -140.4, "r²SCAN-D4": -138.1}, {"member": "RhCl3 + SiH2Cl2 → Rh(SiHCl2)Cl2 + HCl", "note": "Its own record has doubts.", "ωB97M-V": -97.4, "PW6B95-D3(BJ)": -91.1, "PBE0-D3(BJ)": -93.8, "r²SCAN-D4": -79.7}, {"member": "RhCl3 + SiH2Cl2 → RhHCl2 + SiHCl3 (RhHCl2 as a triplet)", "note": "Its own record has doubts.", "ωB97M-V": -118.0, "PW6B95-D3(BJ)": -109.8, "PBE0-D3(BJ)": -119.7, "r²SCAN-D4": -118.2}, {"member": "RhCl3 + SiH2I2 → RhCl2I + SiH2ClI (RhCl2I as a triplet)", "note": "Its own record has doubts.", "ωB97M-V": -64.7, "PW6B95-D3(BJ)": -78.7, "PBE0-D3(BJ)": -82.0, "r²SCAN-D4": -92.7}, {"member": "RhCl3 + SiH3N(CH3)2 → Rh(N(CH3)2)Cl2 + SiH3Cl (Rh(N(CH3)2)Cl2 as a triplet)", "note": "Its own record has doubts.", "ωB97M-V": -85.2, "PW6B95-D3(BJ)": -87.0, "PBE0-D3(BJ)": -96.2, "r²SCAN-D4": -105.9}, {"member": "RhCl3 + SiH4 → Rh(SiH3)Cl2 + HCl (Rh(SiH3)Cl2 as a triplet)", "note": "Its own record has doubts.", "ωB97M-V": -96.9, "PW6B95-D3(BJ)": -91.0, "PBE0-D3(BJ)": -100.0, "r²SCAN-D4": -88.6}, {"member": "RhCl3 + SiHCl3 → Rh(SiCl3)Cl2 + HCl", "note": "Its own record has doubts.", "ωB97M-V": -90.1, "PW6B95-D3(BJ)": -84.9, "PBE0-D3(BJ)": -87.9, "r²SCAN-D4": -75.8}, {"member": "RhCl3 + Zn(C2H5)2 → Rh(C2H5)Cl2 + Zn(C2H5)Cl", "note": "Its own record has doubts.", "ωB97M-V": -191.5, "PW6B95-D3(BJ)": -190.0, "PBE0-D3(BJ)": -189.1, "r²SCAN-D4": -185.1}], "agreement": {"margin": 4.0, "all methods": {"on_each_member's_sign": {"agree": 34, "disagree": 2, "too_close_to_tell": 2}, "on_each_pair's_order": {"agree": 633, "disagree": 28, "too_close_to_tell": 42}}, "PW6B95-D3(BJ) against ωB97M-V": {"on_each_member's_sign": {"agree": 38, "disagree": 0}, "on_each_pair's_order": {"agree": 670, "disagree": 1, "too_close_to_tell": 32}, "mean_difference": 0.703, "mean_absolute_difference_as_percent_of_the_mean_size": 5.0, "mean_absolute_difference_in_changes_between_members_as_percent_of_their_mean_size": 8.8}, "PBE0-D3(BJ) against ωB97M-V": {"on_each_member's_sign": {"agree": 37, "disagree": 0, "too_close_to_tell": 1}, "on_each_pair's_order": {"agree": 664, "disagree": 3, "too_close_to_tell": 36}, "mean_difference": -4.66, "mean_absolute_difference_as_percent_of_the_mean_size": 7.6, "mean_absolute_difference_in_changes_between_members_as_percent_of_their_mean_size": 11.5}, "r²SCAN-D4 against ωB97M-V": {"on_each_member's_sign": {"agree": 35, "disagree": 2, "too_close_to_tell": 1}, "on_each_pair's_order": {"agree": 638, "disagree": 28, "too_close_to_tell": 37}, "mean_difference": -8.56, "mean_absolute_difference_as_percent_of_the_mean_size": 14.0, "mean_absolute_difference_in_changes_between_members_as_percent_of_their_mean_size": 20.9}}}, {"quantity": "the enthalpy of the fastest path's highest saddle over the free reactants at 298 K, in kJ/mol", "methods_and_checks": ["Single points in def2-TZVPD in PySCF, on ωB97X-D3(BJ) structures (or in a few cases ωB97X-V's) that the learned potential OrbMol-v2 proposed, with harmonic thermal terms. Each is one reaction of free molecules in the gas, which was listed by rule, and the pair may react faster in another way. Against measurements on small molecules, ωB97M-V missed three of our five marks. Its reaction enthalpies are off by 7 kJ/mol on average (8%) in 27 cases with no transition metal, which passed, and by 20 (24%) in 14 with one, which missed. Its 16 rates of abstraction are off threefold on average, which passed. Its 12 other rates are off twentyfold, and their changes between like cases by 106%, which missed. The worst are its only two of transition metals: Ti(NMe2)4 with NH3 is ten million times too slow, for no known reason, and Fe(CO)4 with H2, which changes spin, 20,000 times too fast. Its 20 activation energies are off by 7 kJ/mol (42%), which missed. In that order CCSD(T), which lacks that Ti case, is off by 6%, 16%, elevenfold, eightfold and 21%. Four more cases have no calculated rate. Nearly all the rates are of silanes and germanes, and none is of Mo, W, Ru, Rh or Ir, nor of an exchange between centres, a silylation, an addition to an oxo or a transfer of O."], "members": [{"member": "RhCl3 + (CH3)2NNH2 → Rh(CH3N(CH3)NH)Cl2 + HCl", "note": "Its own record has doubts.", "ωB97M-V": -140.8, "PW6B95-D3(BJ)": -139.3, "PBE0-D3(BJ)": -148.9, "r²SCAN-D4": -158.4}, {"member": "RhCl3 + (CH3)3CNH2 → Rh((CH3)3CNH)Cl2 + HCl (Rh((CH3)3CNH)Cl2 as a triplet)", "note": "Its own record has doubts.", "ωB97M-V": -32.7, "PW6B95-D3(BJ)": -30.7, "PBE0-D3(BJ)": -33.0, "r²SCAN-D4": -37.9}, {"member": "RhCl3 + Al(C2H5)3 → Rh(C2H5)Cl2 + Al(C2H5)2Cl", "note": "Its own record has doubts.", "ωB97M-V": -242.8, "PW6B95-D3(BJ)": -246.0, "PBE0-D3(BJ)": -245.1, "r²SCAN-D4": -250.6}, {"member": "RhCl3 + BBr3 → RhBrCl2 + BBr2Cl", "note": "Its own record has doubts.", "ωB97M-V": -90.2, "PW6B95-D3(BJ)": -89.5, "PBE0-D3(BJ)": -94.8, "r²SCAN-D4": -82.6}, {"member": "RhCl3 + BH3 → RhHCl2 + BH2Cl (RhHCl2 as a triplet)", "note": "Its own record has doubts.", "ωB97M-V": -128.4, "PW6B95-D3(BJ)": -140.2, "PBE0-D3(BJ)": -148.3, "r²SCAN-D4": -151.5}, {"member": "RhCl3 + CH3C(O)OH → Rh(CH3C(O)O)Cl2 + HCl (Rh(CH3C(O)O)Cl2 as a triplet)", "note": "Its own record has doubts.", "ωB97M-V": -37.8, "PW6B95-D3(BJ)": -29.1, "PBE0-D3(BJ)": -35.8, "r²SCAN-D4": -49.3}, {"member": "RhCl3 + GeH4 → RhHCl2 + GeH3Cl (RhHCl2 as a triplet)", "note": "Its own record has doubts.", "ωB97M-V": -42.1, "PW6B95-D3(BJ)": -47.0, "PBE0-D3(BJ)": -59.5, "r²SCAN-D4": -67.9}, {"member": "RhCl3 + H2O2 → Rh(OOH)Cl2 + HCl", "note": "Its own record has doubts.", "ωB97M-V": -39.2, "PW6B95-D3(BJ)": -32.7, "PBE0-D3(BJ)": -40.5, "r²SCAN-D4": -64.1}, {"member": "RhCl3 + HBr → RhBrCl2 + HCl", "note": "Its own record has doubts.", "ωB97M-V": -24.9, "PW6B95-D3(BJ)": -25.8, "PBE0-D3(BJ)": -34.3, "r²SCAN-D4": -34.5}, {"member": "RhCl3 + HCOOH → Rh(HCOO)Cl2 + HCl (Rh(HCOO)Cl2 as a triplet)", "note": "Its own record has doubts.", "ωB97M-V": -24.7, "PW6B95-D3(BJ)": -15.7, "PBE0-D3(BJ)": -20.5, "r²SCAN-D4": -31.7}, {"member": "RhCl3 + HN(CH3)2 → Rh(N(CH3)2)Cl2 + HCl (Rh(N(CH3)2)Cl2 as a triplet)", "note": "Its own record has doubts.", "ωB97M-V": -51.3, "PW6B95-D3(BJ)": -43.9, "PBE0-D3(BJ)": -48.3, "r²SCAN-D4": -54.6}, {"member": "RhCl3 + N2H4 → Rh(NH2NH)Cl2 + HCl", "note": "Its own record has doubts.", "ωB97M-V": -144.8, "PW6B95-D3(BJ)": -141.3, "PBE0-D3(BJ)": -152.9, "r²SCAN-D4": -162.4}, {"member": "RhCl3 + PH3 → Rh(PH2)Cl2 + HCl (Rh(PH2)Cl2 as a triplet)", "note": "Its own record has doubts.", "ωB97M-V": -81.8, "PW6B95-D3(BJ)": -84.6, "PBE0-D3(BJ)": -101.2, "r²SCAN-D4": -98.2}, {"member": "RhCl3 + Si(CH3)3(N(CH3)2) → Rh(N(CH3)2)Cl2 + SiCl(CH3)3 (Rh(N(CH3)2)Cl2 as a triplet)", "note": "Its own record has doubts.", "ωB97M-V": -100.9, "PW6B95-D3(BJ)": -98.9, "PBE0-D3(BJ)": -100.8, "r²SCAN-D4": -102.5}, {"member": "RhCl3 + SiH(CH3)3 → RhHCl2 + SiCl(CH3)3 (RhHCl2 as a triplet)", "note": "Its own record has doubts.", "ωB97M-V": -130.4, "PW6B95-D3(BJ)": -126.9, "PBE0-D3(BJ)": -137.0, "r²SCAN-D4": -141.3}, {"member": "RhCl3 + SiH2I2 → RhCl2I + SiH2ClI (RhCl2I as a triplet)", "note": "Its own record has doubts.", "ωB97M-V": -54.0, "PW6B95-D3(BJ)": -70.5, "PBE0-D3(BJ)": -61.3, "r²SCAN-D4": -49.1}, {"member": "RhCl3 + SiHCl3 → Rh(SiCl3)Cl2 + HCl", "note": "Its own record has doubts.", "ωB97M-V": -57.2, "PW6B95-D3(BJ)": -58.4, "PBE0-D3(BJ)": -69.1, "r²SCAN-D4": -78.5}, {"member": "RhCl3 + Zn(C2H5)2 → Rh(C2H5)Cl2 + Zn(C2H5)Cl", "note": "Its own record has doubts.", "ωB97M-V": -34.3, "PW6B95-D3(BJ)": -32.0, "PBE0-D3(BJ)": -37.1, "r²SCAN-D4": -37.3}], "agreement": {"margin": 4.0, "all methods": {"on_each_member's_sign": {"agree": 18, "disagree": 0}, "on_each_pair's_order": {"agree": 129, "disagree": 7, "too_close_to_tell": 17}}, "PW6B95-D3(BJ) against ωB97M-V": {"on_each_member's_sign": {"agree": 18, "disagree": 0}, "on_each_pair's_order": {"agree": 137, "disagree": 0, "too_close_to_tell": 16}, "mean_difference": 0.322, "mean_absolute_difference_as_percent_of_the_mean_size": 6.1, "mean_absolute_difference_in_changes_between_members_as_percent_of_their_mean_size": 11.7}, "PBE0-D3(BJ) against ωB97M-V": {"on_each_member's_sign": {"agree": 18, "disagree": 0}, "on_each_pair's_order": {"agree": 134, "disagree": 2, "too_close_to_tell": 17}, "mean_difference": -6.12, "mean_absolute_difference_as_percent_of_the_mean_size": 8.8, "mean_absolute_difference_in_changes_between_members_as_percent_of_their_mean_size": 13.7}, "r²SCAN-D4 against ωB97M-V": {"on_each_member's_sign": {"agree": 18, "disagree": 0}, "on_each_pair's_order": {"agree": 136, "disagree": 5, "too_close_to_tell": 12}, "mean_difference": -10.8, "mean_absolute_difference_as_percent_of_the_mean_size": 15.0, "mean_absolute_difference_in_changes_between_members_as_percent_of_their_mean_size": 18.5}}}]}